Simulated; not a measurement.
{"formula": "SrZr3O4F6", "space_group": "Fm-3m", "property": "orbital make-up of the electronic states", "method": {"name": "r²SCAN, with Löwdin's projections of the states", "program": "our DFT code", "known_error": "In our tests on 61 crystals, our DFT code and VASP agreed within 0.05 eV on a centre and 1 point on a share nine times in ten, but another choice of orbitals often changes a share by 10 to 60% of itself, and typically moves a centre by 0.1 eV, or by 0.3 for an early metal's d and 0.7 for a metal's p."}, "notes": ["Our DFT code projects the states on free atoms' orbitals, made orthogonal by Löwdin's method, and our own script averages over energy, so counts and shares are approximate.", "A shell's centre is the mean energy of the middle 80% of its filled states, over all its element's atoms, and its marks are the means around their 10% and 90% points. Its count includes its share of the bonds, so a formally empty shell has one too.", "What a shell has below the lowest energy that is counted, as in the 2s bands of N, O and F, is left out, so its count can be short.", "Energies are from the valence-band top, and states are counted down to −12 eV. A shell may have gaps between its marks, so its centre is a mean and needn't be a level. Weight in a distant band can pull a mark far out, and the centre too.", "The shares of the highest filled and the lowest empty state are means over any states that are degenerate with them. Those within 0.3 eV can differ, since a flatter band nearby can outweigh that state.", "The rest of the states lies in shells that aren't named, such as most elements' outer s, or in no orbital, as between the atoms. Most metals' empty p shells aren't projected on, so their neighbours' counts and shares take in part of that weight.", "The empty d shell of Sr is projected on for the shares, and not for the counts.", "The d shell of Sr is wide enough to take in part of the neighbours' states, so its weight in the filled states can be too high.", "The remaining notes are on the crystal's structure and ground state.", "The gap in r²SCAN is typically 20 to 30% too narrow, by our tests."], "values": {"filled_shells": {"Zr 4d": {"electrons_per_atom": 1.6, "centre_eV": -3.43, "lower_mark_eV": -4.8, "upper_mark_eV": -1.1}, "O 2p": {"electrons_per_atom": 4.9, "centre_eV": -1.6, "lower_mark_eV": -3.7, "upper_mark_eV": -0.4}, "F 2p": {"electrons_per_atom": 5.6, "centre_eV": -3.26, "lower_mark_eV": -4.7, "upper_mark_eV": -1.7}}, "shares_within_0.3_eV_of_the_valence_band_top_percent": {"O 2p": 92, "Sr 4d": 3, "F 2p": 2, "the rest": 2}, "shares_within_0.3_eV_of_the_conduction_band_bottom_percent": {"Zr 4d": 85, "O 2p": 8, "F 2p": 4, "Sr 4d": 1, "the rest": 2}, "shares_of_the_highest_filled_state_percent": {"O 2p": 91, "Sr 4d": 4, "F 2p": 2, "the rest": 2}, "shares_of_the_lowest_empty_state_percent": {"Zr 4d": 68, "O 2p": 23, "Sr 4d": 4, "F 2p": 2, "the rest": 3}}, "structure": {"cell": {"a": 10.927}, "sites": [["Sr", "8c", 0.25, 0.25, 0.25], ["Zr", "24e", 0.278, 0, 0], ["O", "32f", 0.3839, 0.3839, 0.3839], ["F", "48h", 0, 0.1646, 0.1646]], "relaxed_in": "r²SCAN", "starting_structure": "a guess, made by putting other elements into another crystal's structure, and relaxing or resizing it with learned potentials"}, "ground_state": {"method": "r²SCAN", "program": "our DFT code", "energy_above_hull_meV_per_atom": 0, "magnetic_order": "none"}, "run_times": {"this_property": ["Our DFT code, r²SCAN single point with density of states, 2 runs (28 atoms, 4×4×4 k-mesh, 9×9×9 k-mesh for the density of states): 16 to 19 s each on 16 vCPUs (AMD EPYC).", "Of these, the runs added for the analysis of the shells (methods run: r²SCAN) used 5.1 vCPU-minutes.", "Of these, the runs added for the analysis of the band edges (methods run: r²SCAN) used 4.3 vCPU-minutes.", "A calculation may also rest on runs that weren't added for it."]}}